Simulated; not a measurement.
{"material": "P6₃mc CdSe(10-10) on P-42₁m AgYTe₂(101)", "family": "junctions of semiconductors and insulators", "design": {"substrate": "AgYTe2", "film": "CdSe", "fit": 1}, "method": "One abrupt interface between two stoichiometric slabs in vacuum, at 0 K, with the film strained to the substrate. Indices are on the axes of each space group's standard setting. Each crystal was relaxed beforehand in r²SCAN+rVV10 in VASP. The learned potential PET-MAD ranked its faces and endings, and with D3 chose the arrangement, and but for magnetic metals and some other magnets set the film's thinning and inner displacements and each slab's far face, which DFT holds as they are. r²SCAN+rVV10 in our DFT code (PAW, 480 eV, dipole correction) relaxed up to 6 Å on each side of the interface, and the same atoms of each slab alone, for up to three pairs of endings. The values are those of the pair with the highest work of separation less the cost of its two cuts, which is the potential's less what the bare slabs gain in DFT. Band edges are those of the unstrained bulk crystals in HSE06, plus any spin–orbit shift from r²SCAN in VASP, lined up by the atoms' potentials in each slab's middle, and followed to the interface along any field there.", "check_against_measurements": {"summary": "The valence offsets were compared with published measurements on 103 pairs, whatever face was measured, and the conduction offsets on 40, many of them derived from measured gaps. They were 0.91 and 0.93 eV off (root mean square). Half of the valence offsets were within 0.38 eV, but 19 missed by over 1 eV, and the worst by 3.9 eV. Sorted afterwards, those with a face that is said to be made neutral by a partly filled plane, or with a warning of a field, did no better than predicting no change, and those with a gap of over 6 eV were about 1.2 eV off. The work and the dipole are unchecked. About a fifth of the library was added after this comparison: most of its magnets, ordered alloys and semimetals, every crystal of over 24 atoms, and those with Pr, Nd or a noble gas.", "properties": {"valence offset": {"bar": "missed, with a mean error in a change of 0.92 eV, against a bar of 0.35 and 1.76 for predicting no change", "least_change_taken_as_resolved": "0.95 eV"}, "conduction offset": {"bar": "missed, with a mean error in a change of 0.70 eV, against a bar of 0.35 and 1.42 for predicting no change", "least_change_taken_as_resolved": "0.95 eV"}}}, "warnings": ["Nothing tests how far the two crystals would react in time, or whether this interface could be grown. Other faces, endings or oxygen contents can give very different values."], "substrate": {"formula": "AgYTe2", "space_group": "P-42_1m", "lattice_lengths_A": [7.124, 7.124, 4.634], "face": "(101)", "cells_in_the_ending": 1, "outer_planes_before_relaxing": "Te₂, Ag at 0.3 Å, Y at 1.1 Å, Y at 1.5 Å", "on_the_relaxed_bare_face": "each element's outermost atom lies at a depth of 0.0 Å for Te, 0.9 Å for Ag and 1.3 Å for Y", "hse06_gap_eV": 1.44, "r2scan_rvv10_gap_without_spin_orbit_coupling_eV": 1.08, "spin_orbit_coupling_included": true, "bare_ionisation_energy_eV": 5.46, "bare_electron_affinity_eV": 4.02}, "film": {"formula": "CdSe", "space_group": "P6_3mc", "lattice_lengths_A": [4.328, 4.328, 7.049], "face": "(10-10)", "cells_in_the_ending": 1, "outer_planes_before_relaxing": "CdSe, CdSe at 1.2 Å", "on_the_relaxed_bare_face": "each element's outermost atom lies at a depth of 0.0 Å for Se and 0.9 Å for Cd", "note": "The lattice lengths are the unstrained crystal's, and the bare levels the strained film's.", "hse06_gap_eV": 1.46, "r2scan_rvv10_gap_without_spin_orbit_coupling_eV": 1.08, "spin_orbit_coupling_included": true, "bare_ionisation_energy_eV": 6.21, "bare_electron_affinity_eV": 4.75}, "fit": "2 cells of CdSe(10-10) on 1 of AgYTe₂(101), with [0001] along [010], in 60.5 Å² and 96 atoms; the film is strained by +1.1% and −1.8% in the plane and +0.5% along its normal", "values": {"valence_offset_eV": -0.92, "conduction_offset_eV": -0.9, "work_of_separation_J_per_m2": 0.76, "shortest_distance_across_A": 2.79, "interface_dipole_eV": -0.17, "alignment": "staggered (type II), with the lower conduction edge in CdSe and the higher valence edge in AgYTe₂"}, "standard_errors": {}, "definitions": {"valence_offset_eV": "The film's valence edge less the substrate's.", "conduction_offset_eV": "The film's conduction edge less the substrate's.", "work_of_separation_J_per_m2": "The energy to part the interface into two relaxed slabs, with the film still strained.", "shortest_distance_across_A": "The shortest distance between an atom of the substrate and one of the film.", "interface_dipole_eV": "How far joining raises the film's levels against the substrate's, from where a common vacuum level puts them."}, "search": ["the learned potential PET-MAD, with D3's dispersion, relaxed 32 placings, and has a work of separation of 0.75 J/m² for this one", "AgYTe₂ ends, before relaxing and in one cell of its face, in Te₂, Ag at 0.3 Å, Y at 1.1 Å, Y at 1.5 Å", "CdSe ends, before relaxing and in one cell of its face, in CdSe, CdSe at 1.2 Å"], "other_endings": [], "bonding": "shortest distance across 2.79 Å (Cd–Te, the film's atom first); contacts within 1.17 times their covalent radii and 0.7 Å of both atoms' shortest: Cd–Te 3.3 per nm² at 2.79–2.93 Å, Se–Y 3.3 per nm² at 2.91–3.15 Å", "structure": {"cell_A": [[7.124, 0.0, 0.0], [0.0, 8.499, 0.0], [0.0, 0.0, 57.6]], "symbols": "Te Te Ag Y Y Ag Te Te Te Te Ag Y Y Ag Te Te Te Te Ag Y Y Ag Te Te Te Te Ag Y Y Ag Te Te Te Te Ag Y Y Ag Te Te Te Te Ag Y Y Ag Te Te Cd Se Cd Se Cd Se Cd Se Cd Se Cd Se Cd Se Cd Se Cd Se Cd Se Cd Se Cd Se Cd Se Cd Se Cd Se Cd Se Cd Se Cd Se Cd Se Cd Se Cd Se Cd Se Cd Se Cd Se", "substrate_atoms": 48, "positions_from_the_learned_potential_A": [[1.29, 3.07, 6.77], [2.2, 7.25, 6.93], [3.2, 1.19, 7.68], [0.12, 0.56, 8.02], [3.28, 4.74, 8.28], [0.04, 4.21, 9.02], [5.64, 6.61, 9.05], [5.04, 2.32, 9.33], [1.46, 0.54, 10.7], [2.11, 4.63, 11.01], [3.61, 7.09, 10.99], [0.0, 6.61, 11.75], [3.56, 2.12, 12.12], [0.0, 1.61, 12.91], [5.68, 4.11, 12.95], [5.0, 8.17, 13.23], [1.44, 6.52, 14.53], [2.12, 2.09, 14.8], [3.56, 4.59, 14.85], [0.0, 4.08, 15.64], [3.56, 8.09, 16.01], [0.0, 7.58, 16.79], [5.68, 1.58, 16.84], [5.0, 5.65, 17.12], [1.44, 4.0, 18.41], [2.12, 8.07, 18.69], [3.56, 2.07, 18.73], [0.0, 1.56, 19.52], [3.56, 5.56, 19.89], [0.0, 5.05, 20.68], [5.68, 7.55, 20.72], [5.0, 3.12, 21.0], [1.44, 1.47, 22.29], [2.12, 5.54, 22.57], [3.56, 8.04, 22.62], [0.0, 7.53, 23.4], [3.61, 3.06, 23.76], [7.04, 2.45, 24.47], [5.8, 4.99, 24.64], [4.93, 0.56, 24.87], [1.55, 7.42, 26.13], [2.02, 3.04, 26.37], [3.61, 5.32, 26.34], [0.1, 5.1, 27.49], [3.36, 0.7, 27.8], [6.57, 8.48, 27.55], [5.67, 2.52, 28.23], [4.79, 6.56, 28.55], [3.12, 5.53, 49.97], [5.49, 5.53, 50.83], [6.16, 3.41, 49.45], [1.76, 3.41, 49.32], [2.64, 7.65, 46.81], [5.29, 7.66, 46.91], [6.16, 5.54, 45.6], [1.69, 5.53, 45.58], [2.59, 5.53, 43.1], [5.25, 5.54, 43.11], [6.16, 3.41, 41.83], [1.69, 3.41, 41.82], [2.59, 7.65, 39.33], [5.25, 7.66, 39.34], [6.16, 5.54, 38.06], [1.69, 5.53, 38.05], [2.59, 5.53, 35.56], [5.25, 5.54, 35.58], [6.24, 3.41, 34.41], [1.74, 3.4, 34.17], [2.6, 7.52, 31.65], [5.27, 7.86, 32.0], [6.19, 5.64, 30.99], [1.55, 5.44, 30.16], [3.12, 1.28, 49.97], [5.49, 1.28, 50.83], [6.16, 7.66, 49.45], [1.76, 7.66, 49.32], [2.64, 3.4, 46.81], [5.29, 3.41, 46.91], [6.16, 1.29, 45.6], [1.69, 1.28, 45.58], [2.59, 1.28, 43.1], [5.25, 1.29, 43.11], [6.16, 7.66, 41.83], [1.69, 7.66, 41.82], [2.59, 3.41, 39.33], [5.25, 3.41, 39.34], [6.16, 1.29, 38.06], [1.69, 1.28, 38.05], [2.59, 1.28, 35.56], [5.25, 1.29, 35.58], [6.26, 7.66, 34.44], [1.76, 7.64, 34.19], [2.58, 3.4, 31.61], [5.22, 3.44, 31.98], [6.37, 1.38, 30.69], [1.92, 1.17, 30.25]], "relaxed_positions_A": [[1.29, 3.07, 6.77], [2.2, 7.25, 6.93], [3.2, 1.19, 7.68], [0.12, 0.56, 8.02], [3.28, 4.74, 8.28], [0.04, 4.21, 9.02], [5.64, 6.61, 9.05], [5.04, 2.32, 9.33], [1.46, 0.54, 10.7], [2.11, 4.63, 11.01], [3.61, 7.09, 10.99], [0.0, 6.61, 11.75], [3.56, 2.12, 12.12], [0.0, 1.61, 12.91], [5.68, 4.11, 12.95], [5.0, 8.17, 13.23], [1.44, 6.52, 14.53], [2.12, 2.09, 14.8], [3.56, 4.59, 14.85], [0.0, 4.08, 15.64], [3.56, 8.09, 16.01], [0.0, 7.58, 16.79], [5.68, 1.58, 16.84], [5.0, 5.65, 17.12], [1.44, 4.0, 18.41], [2.12, 8.07, 18.69], [3.56, 2.07, 18.73], [0.0, 1.56, 19.52], [3.56, 5.56, 19.89], [0.0, 5.05, 20.68], [5.68, 7.55, 20.72], [5.0, 3.12, 21.0], [1.44, 1.47, 22.29], [2.12, 5.54, 22.57], [3.56, 8.04, 22.62], [0.0, 7.53, 23.4], [3.6, 3.06, 23.76], [7.02, 2.42, 24.48], [5.8, 4.99, 24.64], [4.92, 0.54, 24.89], [1.55, 7.44, 26.14], [2.02, 3.03, 26.39], [3.59, 5.32, 26.32], [0.1, 5.11, 27.44], [3.37, 0.71, 27.81], [6.55, 8.46, 27.56], [5.66, 2.53, 28.25], [4.79, 6.53, 28.56], [3.13, 5.54, 49.99], [5.5, 5.54, 50.85], [6.17, 3.42, 49.47], [1.77, 3.42, 49.34], [2.65, 7.66, 46.83], [5.3, 7.67, 46.93], [6.16, 5.55, 45.63], [1.69, 5.54, 45.61], [2.6, 5.54, 43.12], [5.26, 5.55, 43.14], [6.16, 3.42, 41.86], [1.69, 3.42, 41.84], [2.6, 7.66, 39.35], [5.26, 7.67, 39.37], [6.16, 5.55, 38.09], [1.69, 5.54, 38.07], [2.6, 5.54, 35.59], [5.26, 5.55, 35.6], [6.25, 3.42, 34.42], [1.75, 3.41, 34.21], [2.6, 7.49, 31.64], [5.27, 7.87, 32.03], [6.18, 5.64, 30.98], [1.57, 5.43, 30.21], [3.13, 1.29, 49.99], [5.5, 1.29, 50.85], [6.17, 7.67, 49.47], [1.77, 7.67, 49.34], [2.65, 3.41, 46.83], [5.3, 3.42, 46.93], [6.16, 1.3, 45.63], [1.69, 1.29, 45.61], [2.6, 1.29, 43.12], [5.26, 1.3, 43.14], [6.16, 7.67, 41.86], [1.69, 7.67, 41.84], [2.6, 3.42, 39.35], [5.26, 3.42, 39.37], [6.16, 1.3, 38.09], [1.69, 1.29, 38.07], [2.6, 1.29, 35.59], [5.26, 1.3, 35.6], [6.27, 7.67, 34.44], [1.77, 7.64, 34.21], [2.58, 3.38, 31.61], [5.22, 3.46, 32.02], [6.36, 1.38, 30.7], [1.91, 1.16, 30.29]], "largest_force_eV_per_A": 0.054}, "run_times": ["structure search with the learned potential PET-MAD and D3 (96 atoms): 124 s on 16 vCPUs (AMD EPYC).", "r²SCAN+rVV10 potentials and edges of a bulk crystal in our DFT code, 2 runs (4 to 8 atoms): 6 s each on 16 vCPUs (AMD EPYC).", "HSE06 band edges of a bulk crystal in our DFT code, 2 runs (4 to 8 atoms): 19 to 26 s each on 16 vCPUs (AMD EPYC, Intel Xeon).", "r²SCAN+rVV10 relaxation of a slab in our DFT code, 3 runs (48 to 96 atoms): 33 to 110 s each on 16 vCPUs (AMD EPYC, Intel Xeon).", "r²SCAN+rVV10 single point of a slab in our DFT code, 3 runs (48 to 96 atoms): 68 to 285 s each on 16 vCPUs (AMD EPYC, Intel Xeon)."]}